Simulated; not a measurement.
{"series": "The wires of NiAl (CsCl type) along [110]", "what_changes": "the diameter, and with it the cross-section's shape and any surplus element", "about": "These values are gathered from the members' own records, and the series may have further members that aren't given here. A pair of members is compared in the methods that have both. The methods disagree on it if two put it in opposite orders, each by more than any stated margin, and it's otherwise too close to tell if one is within that margin. Signs are counted likewise. A percentage is null where the mean size is within the margin. Agreement between methods doesn't show that they're right.", "quantities": [{"quantity": "the ballistic conductance per area along [110], in 1/(fΩ m²)", "methods_and_checks": ["Plane-wave DFT in VASP, for perfect, free-standing cuts through the crystal, relaxed in r²SCAN in their shortest repeat, and scaled to each other method's lattice. Sizes are nominal. The ballistic conductance counts the open channels at 300 K, and isn't a resistivity. It hasn't been checked against measurements."], "members": [{"member": "0.47 nm, of Al3Ni3", "note": "It has moments in r²SCAN, unlike the bulk in these runs. r²SCAN tends to overestimate a metal's moments, so they may be too large or spurious. The methods differ by over half on the largest moment, which is part of their spread. Its moments gain only 15 meV, on few k-points, and weren't checked on denser ones, which removed some such gains in other wires.", "r²SCAN": 1.33, "PBEsol": 1.71, "RPBE": 1.63}, {"member": "0.61 nm, of Al5Ni5", "note": "It has moments in r²SCAN, unlike the bulk in these runs. r²SCAN tends to overestimate a metal's moments, so they may be too large or spurious. The methods differ by over half on the largest moment, which is part of their spread. Its moments gain only 10 meV, on few k-points, and weren't checked on denser ones, which removed some such gains in other wires.", "r²SCAN": 1.07, "PBEsol": 1.34, "RPBE": 1.26}, {"member": "0.86 nm, of Al10Ni10", "r²SCAN": 0.703, "PBEsol": 0.764, "RPBE": 0.775}, {"member": "0.94 nm, of Al12Ni12", "r²SCAN": 0.869, "PBEsol": 0.936, "RPBE": 0.921}, {"member": "1.15 nm, of Al18Ni18", "note": "It has moments in r²SCAN, unlike the bulk in these runs. r²SCAN tends to overestimate a metal's moments, so they may be too large or spurious. The methods differ by over half on the largest moment, which is part of their spread. Its moments gain only 4 meV, on few k-points, and weren't checked on denser ones, which removed some such gains in other wires.", "r²SCAN": 0.793, "PBEsol": 0.882, "RPBE": 0.875}, {"member": "1.46 nm, of Al29Ni29", "note": "It has moments in r²SCAN, unlike the bulk in these runs. r²SCAN tends to overestimate a metal's moments, so they may be too large or spurious. Only r²SCAN's values are of a state with spin, as the other methods' final runs have none, which is part of their spread. In r²SCAN two starts ended in different states of the spins, and this is the lowest that we found.", "r²SCAN": 0.62, "PBEsol": 0.617, "RPBE": 0.609}, {"member": "1.94 nm, of Al51Ni51", "r²SCAN": 0.59, "PBEsol": 0.585, "RPBE": 0.563}], "agreement": {"margin": 0.03, "all methods": {"on_each_member's_sign": {"agree": 7, "disagree": 0}, "on_each_pair's_order": {"agree": 20, "disagree": 0, "too_close_to_tell": 1}}, "PBEsol against r²SCAN": {"on_each_member's_sign": {"agree": 7, "disagree": 0}, "on_each_pair's_order": {"agree": 20, "disagree": 0, "too_close_to_tell": 1}, "mean_difference": 0.123, "mean_absolute_difference_as_percent_of_the_mean_size": 14.6, "mean_absolute_difference_in_changes_between_members_as_percent_of_their_mean_size": 52.6}, "RPBE against r²SCAN": {"on_each_member's_sign": {"agree": 7, "disagree": 0}, "on_each_pair's_order": {"agree": 20, "disagree": 0, "too_close_to_tell": 1}, "mean_difference": 0.094, "mean_absolute_difference_as_percent_of_the_mean_size": 12.3, "mean_absolute_difference_in_changes_between_members_as_percent_of_their_mean_size": 43.0}}}, {"quantity": "the excess energy over the bulk and any surplus element, for the nominal surface, in J/m²", "methods_and_checks": ["Plane-wave DFT in VASP, for perfect, free-standing cuts through the crystal, relaxed in r²SCAN in their shortest repeat, and scaled to each other method's lattice. Sizes are nominal. The ballistic conductance counts the open channels at 300 K, and isn't a resistivity. It hasn't been checked against measurements."], "members": [{"member": "0.47 nm, of Al3Ni3", "note": "It has moments in r²SCAN, unlike the bulk in these runs. r²SCAN tends to overestimate a metal's moments, so they may be too large or spurious. The methods differ by over half on the largest moment, which is part of their spread. Its moments gain only 15 meV, on few k-points, and weren't checked on denser ones, which removed some such gains in other wires.", "r²SCAN": 2.58, "PBEsol": 2.6, "RPBE": 2.05}, {"member": "0.61 nm, of Al5Ni5", "note": "It has moments in r²SCAN, unlike the bulk in these runs. r²SCAN tends to overestimate a metal's moments, so they may be too large or spurious. The methods differ by over half on the largest moment, which is part of their spread. Its moments gain only 10 meV, on few k-points, and weren't checked on denser ones, which removed some such gains in other wires.", "r²SCAN": 2.5, "PBEsol": 2.51, "RPBE": 2.0}, {"member": "0.86 nm, of Al10Ni10", "r²SCAN": 2.39, "PBEsol": 2.4, "RPBE": 1.92}, {"member": "0.94 nm, of Al12Ni12", "r²SCAN": 2.27, "PBEsol": 2.29, "RPBE": 1.83}, {"member": "1.15 nm, of Al18Ni18", "note": "It has moments in r²SCAN, unlike the bulk in these runs. r²SCAN tends to overestimate a metal's moments, so they may be too large or spurious. The methods differ by over half on the largest moment, which is part of their spread. Its moments gain only 4 meV, on few k-points, and weren't checked on denser ones, which removed some such gains in other wires.", "r²SCAN": 2.36, "PBEsol": 2.37, "RPBE": 1.9}, {"member": "1.46 nm, of Al29Ni29", "note": "It has moments in r²SCAN, unlike the bulk in these runs. r²SCAN tends to overestimate a metal's moments, so they may be too large or spurious. Only r²SCAN's values are of a state with spin, as the other methods' final runs have none, which is part of their spread. In r²SCAN two starts ended in different states of the spins, and this is the lowest that we found.", "r²SCAN": 2.33, "PBEsol": 2.34, "RPBE": 1.88}, {"member": "1.94 nm, of Al51Ni51", "r²SCAN": 2.27, "PBEsol": 2.29, "RPBE": 1.83}], "agreement": {"margin": 0.03, "all methods": {"on_each_member's_sign": {"agree": 7, "disagree": 0}, "on_each_pair's_order": {"agree": 18, "disagree": 0, "too_close_to_tell": 3}}, "PBEsol against r²SCAN": {"on_each_member's_sign": {"agree": 7, "disagree": 0}, "on_each_pair's_order": {"agree": 18, "disagree": 0, "too_close_to_tell": 3}, "mean_difference": 0.0143, "mean_absolute_difference_as_percent_of_the_mean_size": 0.6, "mean_absolute_difference_in_changes_between_members_as_percent_of_their_mean_size": 4.1}, "RPBE against r²SCAN": {"on_each_member's_sign": {"agree": 7, "disagree": 0}, "on_each_pair's_order": {"agree": 18, "disagree": 0, "too_close_to_tell": 3}, "mean_difference": -0.47, "mean_absolute_difference_as_percent_of_the_mean_size": 19.7, "mean_absolute_difference_in_changes_between_members_as_percent_of_their_mean_size": 28.3}}}]}